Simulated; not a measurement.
{"material": "Fddd TiGe₂(010) on Cmc2₁ Si₂N₂O(010)", "family": "metals on semiconductors and insulators", "design": {"substrate": "Si2N2O", "film": "TiGe2", "fit": 1}, "method": "One abrupt interface between two stoichiometric slabs in vacuum, at 0 K, with the film strained to the substrate. Indices are on the axes of each space group's standard setting. Each crystal was relaxed beforehand in r²SCAN+rVV10 in VASP. The learned potential PET-MAD ranked its faces and endings, and with D3 chose the arrangement, and but for magnetic metals and some other magnets set the film's thinning and inner displacements and each slab's far face, which DFT holds as they are. r²SCAN+rVV10 in our DFT code (PAW, 480 eV, dipole correction) relaxed up to 6 Å on each side of the interface, and the same atoms of each slab alone, for up to three pairs of endings. The values are those of the pair with the highest work of separation less the cost of its two cuts, which is the potential's less what the bare slabs gain in DFT. Band edges are those of the unstrained bulk crystals in HSE06, plus any spin–orbit shift from r²SCAN in VASP, lined up by the atoms' potentials in each slab's middle, and followed to the interface along any field there.", "check_against_measurements": {"summary": "The barriers were compared with published measurements on 249 pairs, whatever face was measured and with a pair's two barriers related by its measured gap, and were 0.45 eV off for electrons and 0.53 for holes (root mean square), with the largest misses on wide gaps. Their differences between two substrates under one metal beat predicting none, though for electrons only narrowly without the gaps of over 5 eV, but those between two metals on one substrate didn't: they were 0.44 eV off against 0.38, though 70% of those measured at 0.2 eV or more had the right sign. The works were compared with those of 62 pairs, mostly from liquid drops on ceramics or glass and then raised by 28% (the median by which the solid metals' calculated surface energies exceed their liquids' measured surface tensions), and were 0.76 J/m² too high on average, most of all on nitrides, SiC and diamond, and their differences were worse than predicting none (1.04 against 0.54 J/m²). The dipole is unchecked. Where two metals' barriers were calculated to differ by 0.65 eV or more, the measured difference was typically a third of that, so a ranking of metals is the calculation's, and may not hold in real contacts. The 25 electron barriers that were calculated at 0.6 eV or less, with 1.5 eV or more for holes, were 0.5 eV too low on average. About a fifth of the library was added after this comparison: most of its magnets, ordered alloys and semimetals, every crystal of over 24 atoms, and those with Pr, Nd or a noble gas. Eleven electron barriers with those metals, seven of them Cr's, were then 0.77 eV off, or 0.43 without Cr on BN, which was 2.2 eV too low. Three more were stopped unfinished.", "properties": {"electron barrier": {"bar": "missed, with an error in a change of substrate of 0.63 eV, against a bar of 0.40 and 1.31 for predicting no change", "least_change_taken_as_resolved": "0.65 eV"}, "hole barrier": {"bar": "missed, with an error in a change of substrate of 0.80 eV, against a bar of 0.40 and 1.71 for predicting no change", "least_change_taken_as_resolved": "0.8 eV"}}, "failed": {"a barrier's change between two metals on one substrate": "an error of 0.44 eV, against a bar of 0.40 and 0.38 for predicting no change", "work of separation": "an error in a change of 1.04 J/m², against a bar of 0.45 and 0.54 for predicting no change"}}, "known_limit": "Against measurements of liquid metals on crystals with a gap, this method's works of separation did worse than predicting no change. They are those of ideal, clean faces, and can be many times the measured ones, above all on diamond, SiC and nitrides.", "warnings": ["Nothing tests how far the two crystals would react in time, or whether this interface could be grown. Other faces, endings or oxygen contents can give very different values."], "substrate": {"formula": "Si2N2O", "space_group": "Cmc2_1", "lattice_lengths_A": [8.874, 5.489, 4.849], "face": "(010)", "cells_in_the_ending": 1, "outer_planes_before_relaxing": "Si₂N₂, O at 0.5 Å, O at 0.9 Å, Si₂N₂ at 1.3 Å", "on_the_relaxed_bare_face": "each element's outermost atom lies at a depth of 0.0 Å for N, 0.0 Å for O and 0.4 Å for Si", "hse06_gap_eV": 6.65, "r2scan_rvv10_gap_without_spin_orbit_coupling_eV": 5.54, "spin_orbit_coupling_included": false, "bare_ionisation_energy_eV": 7.92, "bare_electron_affinity_eV": 1.26}, "film": {"formula": "TiGe2", "space_group": "Fddd", "lattice_lengths_A": [5.016, 8.589, 8.74], "face": "(010)", "cells_in_the_ending": 1, "outer_planes_before_relaxing": "Ge, Ti at 0.7 Å, Ge at 1.4 Å, Ge at 2.1 Å", "on_the_relaxed_bare_face": "each element's outermost atom lies at a depth of 0.0 Å for Ge and 0.8 Å for Ti", "note": "The lattice lengths are the unstrained crystal's, and the bare levels the strained film's.", "bare_work_function_eV": 4.63}, "fit": "2 cells of TiGe₂(010) on 1 of Si₂N₂O(010), with [100] along [001], in 43.0 Å² and 106 atoms; the film is strained by +1.5% and −3.3% in the plane and +0.3% along its normal", "values": {"electron_barrier_eV": 4.08, "hole_barrier_eV": 2.57, "work_of_separation_J_per_m2": 1.84, "shortest_distance_across_A": 2.01, "interface_dipole_eV": -0.72}, "standard_errors": {}, "definitions": {"electron_barrier_eV": "The substrate's conduction edge less the Fermi level.", "hole_barrier_eV": "The Fermi level less the substrate's valence edge.", "work_of_separation_J_per_m2": "The energy to part the interface into two relaxed slabs, with the film still strained.", "shortest_distance_across_A": "The shortest distance between an atom of the substrate and one of the film.", "interface_dipole_eV": "How far joining raises the film's levels against the substrate's, from where a common vacuum level puts them."}, "search": ["the learned potential PET-MAD, with D3's dispersion, relaxed 32 placings of 2 pairs of endings, and has a work of separation of 1.98 J/m² for this one", "Si₂N₂O ends, before relaxing and in one cell of its face, in Si₂N₂, O at 0.5 Å, O at 0.9 Å, Si₂N₂ at 1.3 Å", "TiGe₂ ends, before relaxing and in one cell of its face, in Ge, Ti at 0.7 Å, Ge at 1.4 Å, Ge at 2.1 Å"], "other_endings": ["in the same DFT with Si₂N₂O ending in O, Si₂N₂ at 0.4 Å, Si₂N₂ at 1.9 Å, O at 2.3 Å, which ranks 0.24 J/m² behind: electron barrier 4.23 eV, hole barrier 2.42 eV, dipole −0.36 eV and work of separation 1.80 J/m², with a bare ionisation energy of 7.41 eV for Si₂N₂O and Ge–N nearest across (its joined cell's furthest atom, of Ge, moved 2.32 Å; less sure, for a rearranged joined cell)"], "bonding": "shortest distance across 2.01 Å (Ti–N, the film's atom first); contacts within 1.17 times their covalent radii and 0.7 Å of both atoms' shortest: Ti–N 4.6 per nm² at 2.01–2.08 Å, Ge–N 2.3 per nm² at 2.12 Å, Ge–Si 2.3 per nm² at 2.47 Å, Ti–Si 4.6 per nm² at 2.63–2.78 Å", "structure": {"cell_A": [[4.849, 0.0, 0.0], [0.0, 8.874, 0.0], [0.0, 0.0, 44.8]], "symbols": "N N Si Si O O Si Si N N N N Si Si O O Si Si N N N N Si Si O O Si Si N N N N Si Si O O Si Si N N N N Si Si O O Si Si N N N N Si Si O O Si Si N N N N Si Si O O Si Si N N Ge Ti Ge Ge Ti Ge Ge Ti Ge Ge Ti Ge Ge Ti Ge Ge Ti Ge Ge Ti Ge Ge Ti Ge Ge Ti Ge Ge Ti Ge Ge Ti Ge Ge Ti Ge", "substrate_atoms": 70, "positions_from_the_learned_potential_A": [[3.15, 6.3, 6.85], [3.15, 2.57, 6.86], [4.65, 5.89, 7.21], [4.65, 2.98, 7.21], [0.42, 4.44, 6.84], [2.53, 0.0, 7.75], [2.44, 7.27, 8.02], [2.44, 1.61, 8.02], [0.77, 6.82, 8.23], [0.77, 2.06, 8.24], [3.17, 1.9, 9.6], [3.17, 6.98, 9.6], [4.85, 1.57, 9.73], [4.85, 7.3, 9.73], [0.31, 8.87, 9.97], [2.67, 4.44, 10.47], [2.43, 2.86, 10.82], [2.43, 6.02, 10.82], [0.75, 2.5, 10.97], [0.75, 6.38, 10.97], [3.17, 6.37, 12.33], [3.17, 2.51, 12.33], [4.85, 6.0, 12.48], [4.85, 2.87, 12.48], [0.25, 4.44, 12.82], [2.68, 0.0, 13.23], [2.42, 7.31, 13.57], [2.42, 1.57, 13.57], [0.75, 6.94, 13.71], [0.75, 1.93, 13.71], [3.17, 1.93, 15.08], [3.17, 6.94, 15.08], [4.85, 1.57, 15.23], [4.85, 7.31, 15.23], [0.25, 0.0, 15.57], [2.68, 4.44, 15.97], [2.42, 2.87, 16.31], [2.42, 6.0, 16.31], [0.75, 2.51, 16.46], [0.75, 6.37, 16.46], [3.17, 6.37, 17.82], [3.17, 2.51, 17.82], [4.85, 6.0, 17.97], [4.85, 2.87, 17.97], [0.25, 4.44, 18.31], [2.68, 0.0, 18.72], [2.42, 7.31, 19.06], [2.42, 1.57, 19.06], [0.75, 6.94, 19.2], [0.75, 1.93, 19.2], [3.21, 1.95, 20.54], [3.14, 6.94, 20.58], [0.02, 1.56, 20.72], [4.82, 7.3, 20.71], [0.23, 8.87, 21.03], [2.65, 4.45, 21.47], [2.48, 2.87, 21.78], [2.36, 6.02, 21.82], [0.82, 2.46, 21.96], [0.69, 6.39, 21.97], [3.07, 6.35, 23.34], [3.3, 2.43, 23.25], [4.75, 6.04, 23.49], [0.1, 2.88, 23.46], [0.21, 4.46, 23.72], [2.2, 8.77, 23.88], [2.26, 7.27, 24.61], [2.51, 1.4, 24.37], [0.57, 6.85, 24.84], [0.97, 2.14, 24.78], [1.52, 2.49, 37.96], [2.7, 4.72, 37.22], [3.93, 2.51, 36.66], [0.28, 4.73, 36.09], [1.49, 2.51, 35.13], [2.71, 4.72, 34.45], [3.92, 2.5, 33.85], [0.28, 4.73, 33.08], [1.49, 2.51, 32.32], [2.7, 4.73, 31.67], [3.91, 2.51, 30.89], [0.27, 4.73, 30.17], [1.47, 2.51, 29.57], [2.7, 4.74, 28.89], [3.92, 2.57, 27.95], [0.31, 4.73, 27.37], [1.56, 2.6, 26.7], [2.83, 4.81, 26.15], [3.94, 6.93, 37.96], [0.28, 0.29, 37.22], [1.5, 6.95, 36.66], [2.7, 0.29, 36.09], [3.92, 6.95, 35.13], [0.28, 0.29, 34.45], [1.49, 6.94, 33.85], [2.7, 0.29, 33.08], [3.92, 6.95, 32.32], [0.28, 0.29, 31.67], [1.5, 6.95, 30.93], [2.71, 0.29, 30.18], [3.93, 6.96, 29.52], [0.25, 0.31, 28.69], [1.48, 6.88, 28.09], [2.51, 0.2, 27.51], [4.16, 7.03, 26.45], [4.36, 0.9, 25.9]], "relaxed_positions_A": [[3.15, 6.3, 6.85], [3.15, 2.57, 6.86], [4.65, 5.89, 7.21], [4.65, 2.98, 7.21], [0.42, 4.44, 6.84], [2.53, 0.0, 7.75], [2.44, 7.27, 8.02], [2.44, 1.61, 8.02], [0.77, 6.82, 8.23], [0.77, 2.06, 8.24], [3.17, 1.9, 9.6], [3.17, 6.98, 9.6], [4.85, 1.57, 9.73], [4.85, 7.3, 9.73], [0.31, 8.87, 9.97], [2.67, 4.44, 10.47], [2.43, 2.86, 10.82], [2.43, 6.02, 10.82], [0.75, 2.5, 10.97], [0.75, 6.38, 10.97], [3.17, 6.37, 12.33], [3.17, 2.51, 12.33], [4.85, 6.0, 12.48], [4.85, 2.87, 12.48], [0.25, 4.44, 12.82], [2.68, 0.0, 13.23], [2.42, 7.31, 13.57], [2.42, 1.57, 13.57], [0.75, 6.94, 13.71], [0.75, 1.93, 13.71], [3.17, 1.93, 15.08], [3.17, 6.94, 15.08], [4.85, 1.57, 15.23], [4.85, 7.31, 15.23], [0.25, 0.0, 15.57], [2.68, 4.44, 15.97], [2.42, 2.87, 16.31], [2.42, 6.0, 16.31], [0.75, 2.51, 16.46], [0.75, 6.37, 16.46], [3.17, 6.37, 17.82], [3.17, 2.51, 17.82], [4.85, 6.0, 17.97], [4.85, 2.87, 17.97], [0.25, 4.44, 18.31], [2.68, 0.0, 18.72], [2.42, 7.31, 19.06], [2.42, 1.57, 19.06], [0.75, 6.94, 19.2], [0.75, 1.93, 19.2], [3.2, 1.94, 20.55], [3.15, 6.94, 20.58], [0.02, 1.56, 20.72], [4.83, 7.3, 20.72], [0.24, 8.87, 21.05], [2.65, 4.45, 21.45], [2.47, 2.87, 21.78], [2.38, 6.01, 21.82], [0.82, 2.46, 21.96], [0.7, 6.39, 21.97], [3.09, 6.33, 23.34], [3.28, 2.45, 23.27], [4.78, 6.03, 23.49], [0.09, 2.88, 23.46], [0.26, 4.45, 23.73], [2.22, 8.78, 23.85], [2.29, 7.29, 24.61], [2.5, 1.4, 24.38], [0.6, 6.86, 24.84], [0.93, 2.1, 24.79], [1.48, 2.5, 38.01], [2.66, 4.74, 37.28], [3.89, 2.52, 36.71], [0.24, 4.74, 36.14], [1.45, 2.52, 35.19], [2.66, 4.73, 34.5], [3.87, 2.52, 33.9], [0.24, 4.74, 33.13], [1.45, 2.52, 32.38], [2.66, 4.74, 31.72], [3.86, 2.53, 30.91], [0.25, 4.73, 30.21], [1.45, 2.5, 29.57], [2.67, 4.74, 28.94], [3.89, 2.57, 27.97], [0.29, 4.73, 27.39], [1.56, 2.6, 26.7], [2.82, 4.82, 26.13], [3.9, 6.94, 38.01], [0.24, 0.3, 37.28], [1.46, 6.96, 36.71], [2.66, 0.3, 36.14], [3.87, 6.96, 35.19], [0.24, 0.3, 34.5], [1.45, 6.95, 33.9], [2.66, 0.3, 33.13], [3.87, 6.96, 32.38], [0.23, 0.3, 31.72], [1.46, 6.97, 30.95], [2.67, 0.3, 30.14], [3.91, 6.96, 29.59], [0.2, 0.32, 28.7], [1.44, 6.9, 28.18], [2.45, 0.16, 27.4], [4.19, 7.02, 26.41], [4.4, 0.89, 25.86]], "largest_force_eV_per_A": 0.071}, "run_times": ["structure search with the learned potential PET-MAD and D3 (106 atoms): 341 s on 16 vCPUs (AMD EPYC).", "r²SCAN+rVV10 potentials and edges of a bulk crystal in our DFT code (10 atoms): 12 s on 16 vCPUs (AMD EPYC).", "HSE06 band edges of a bulk crystal in our DFT code (10 atoms): 7 s on 16 vCPUs (AMD EPYC).", "r²SCAN+rVV10 relaxation of a slab in our DFT code, 5 runs (36 to 106 atoms): 41 to 693 s each on 16 vCPUs (AMD EPYC, Intel Xeon).", "r²SCAN+rVV10 single point of a slab in our DFT code, 5 runs (36 to 106 atoms): 38 to 212 s each on 16 vCPUs (AMD EPYC)."]}